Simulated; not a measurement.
{"series": "Diffusion of Re along interfaces of Ru (hcp)", "what_changes": "the liner or cap", "about": "These values are gathered from the members' own records, and the series may have further members that aren't given here. A pair of members is compared in the methods that have both. The methods disagree on it if two put it in opposite orders, each by more than any stated margin, and it's otherwise too close to tell if one is within that margin. Signs are counted likewise. A percentage is null where the mean size is within the margin. Agreement between methods doesn't show that they're right.", "quantities": [{"quantity": "activation energy in the easiest direction, in eV", "methods_and_checks": ["r²SCAN forms and saddles in the DFT code, from a learned potential's search, with the other methods as single points on those structures, scaled to their own lattices. They're at 0 K, with one defect in a small periodic cell. Each activation energy counts from the lowest state in its own cell, so an interface that binds the mover can have a higher one than the crystal and still carry more. H, B, C, N and O were made to travel only as interstitials. Guests weren't tried inside the liner or cap. This sort missed its lab check, of activation energies along wires' interfaces. Differences between liners or caps were off by 0.39 eV, or 128% of their measured size. Real liners and caps are often amorphous, and ours are crystals."], "members": [{"member": "coincidence interface of Ru(0001) with Ti-terminated TiN(111)", "r²SCAN": 4.52, "PBEsol": 4.75, "RPBE": 4.28}, {"member": "coincidence interface of Ru(0001) with β-Si3N4(0001)", "r²SCAN": 4.5, "PBEsol": 4.73, "RPBE": 4.19}], "agreement": {"margin": 0.05, "all methods": {"on_each_member's_sign": {"agree": 2, "disagree": 0}, "on_each_pair's_order": {"agree": 0, "disagree": 0, "too_close_to_tell": 1}}, "PBEsol against r²SCAN": {"on_each_member's_sign": {"agree": 2, "disagree": 0}, "on_each_pair's_order": {"agree": 0, "disagree": 0, "too_close_to_tell": 1}, "mean_difference": 0.23, "mean_absolute_difference_as_percent_of_the_mean_size": 5.1, "mean_absolute_difference_in_changes_between_members_as_percent_of_their_mean_size": null}, "RPBE against r²SCAN": {"on_each_member's_sign": {"agree": 2, "disagree": 0}, "on_each_pair's_order": {"agree": 0, "disagree": 0, "too_close_to_tell": 1}, "mean_difference": -0.275, "mean_absolute_difference_as_percent_of_the_mean_size": 6.1, "mean_absolute_difference_in_changes_between_members_as_percent_of_their_mean_size": null}}}, {"quantity": "segregation energy of the lowest state, in eV (negative where it's bound)", "methods_and_checks": ["r²SCAN forms and saddles in the DFT code, from a learned potential's search, with the other methods as single points on those structures, scaled to their own lattices. They're at 0 K, with one defect in a small periodic cell. Each activation energy counts from the lowest state in its own cell, so an interface that binds the mover can have a higher one than the crystal and still carry more. H, B, C, N and O were made to travel only as interstitials. Guests weren't tried inside the liner or cap. This sort missed its lab check, of activation energies along wires' interfaces. Differences between liners or caps were off by 0.39 eV, or 128% of their measured size. Real liners and caps are often amorphous, and ours are crystals."], "members": [{"member": "coincidence interface of Ru(0001) with Ti-terminated TiN(111)", "r²SCAN": -0.06, "PBEsol": -0.06, "RPBE": -0.05}, {"member": "coincidence interface of Ru(0001) with β-Si3N4(0001)", "r²SCAN": -0.29, "PBEsol": -0.25, "RPBE": -0.26}], "agreement": {"margin": 0.05, "all methods": {"on_each_member's_sign": {"agree": 1, "disagree": 0, "too_close_to_tell": 1}, "on_each_pair's_order": {"agree": 1, "disagree": 0}}, "PBEsol against r²SCAN": {"on_each_member's_sign": {"agree": 2, "disagree": 0}, "on_each_pair's_order": {"agree": 1, "disagree": 0}, "mean_difference": 0.02, "mean_absolute_difference_as_percent_of_the_mean_size": 11.4, "mean_absolute_difference_in_changes_between_members_as_percent_of_their_mean_size": 17.4}, "RPBE against r²SCAN": {"on_each_member's_sign": {"agree": 1, "disagree": 0, "too_close_to_tell": 1}, "on_each_pair's_order": {"agree": 1, "disagree": 0}, "mean_difference": 0.02, "mean_absolute_difference_as_percent_of_the_mean_size": 11.4, "mean_absolute_difference_in_changes_between_members_as_percent_of_their_mean_size": 8.7}}}, {"quantity": "activation energy in the easiest direction less the perfect crystal's, in eV", "methods_and_checks": ["r²SCAN forms and saddles in the DFT code, from a learned potential's search, with the other methods as single points on those structures, scaled to their own lattices. They're at 0 K, with one defect in a small periodic cell. Each activation energy counts from the lowest state in its own cell, so an interface that binds the mover can have a higher one than the crystal and still carry more. H, B, C, N and O were made to travel only as interstitials. Guests weren't tried inside the liner or cap. This sort missed its lab check, of activation energies along wires' interfaces. Differences between liners or caps were off by 0.39 eV, or 128% of their measured size. Real liners and caps are often amorphous, and ours are crystals."], "members": [{"member": "coincidence interface of Ru(0001) with Ti-terminated TiN(111)", "r²SCAN": -0.77, "PBEsol": -0.85, "RPBE": -0.66}, {"member": "coincidence interface of Ru(0001) with β-Si3N4(0001)", "r²SCAN": -0.8, "PBEsol": -0.87, "RPBE": -0.76}], "agreement": {"margin": 0.05, "all methods": {"on_each_member's_sign": {"agree": 2, "disagree": 0}, "on_each_pair's_order": {"agree": 0, "disagree": 0, "too_close_to_tell": 1}}, "PBEsol against r²SCAN": {"on_each_member's_sign": {"agree": 2, "disagree": 0}, "on_each_pair's_order": {"agree": 0, "disagree": 0, "too_close_to_tell": 1}, "mean_difference": -0.075, "mean_absolute_difference_as_percent_of_the_mean_size": 9.6, "mean_absolute_difference_in_changes_between_members_as_percent_of_their_mean_size": null}, "RPBE against r²SCAN": {"on_each_member's_sign": {"agree": 2, "disagree": 0}, "on_each_pair's_order": {"agree": 0, "disagree": 0, "too_close_to_tell": 1}, "mean_difference": 0.075, "mean_absolute_difference_as_percent_of_the_mean_size": 9.6, "mean_absolute_difference_in_changes_between_members_as_percent_of_their_mean_size": null}}}, {"quantity": "activation energy of that mover's dilute flux in the easiest direction less the perfect crystal's, in eV (with the segregation energy counted)", "methods_and_checks": ["r²SCAN forms and saddles in the DFT code, from a learned potential's search, with the other methods as single points on those structures, scaled to their own lattices. They're at 0 K, with one defect in a small periodic cell. Each activation energy counts from the lowest state in its own cell, so an interface that binds the mover can have a higher one than the crystal and still carry more. H, B, C, N and O were made to travel only as interstitials. Guests weren't tried inside the liner or cap. This sort missed its lab check, of activation energies along wires' interfaces. Differences between liners or caps were off by 0.39 eV, or 128% of their measured size. Real liners and caps are often amorphous, and ours are crystals."], "members": [{"member": "coincidence interface of Ru(0001) with Ti-terminated TiN(111)", "r²SCAN": -0.83, "PBEsol": -0.91, "RPBE": -0.71}, {"member": "coincidence interface of Ru(0001) with β-Si3N4(0001)", "r²SCAN": -1.1, "PBEsol": -1.12, "RPBE": -1.02}], "agreement": {"margin": 0.05, "all methods": {"on_each_member's_sign": {"agree": 2, "disagree": 0}, "on_each_pair's_order": {"agree": 1, "disagree": 0}}, "PBEsol against r²SCAN": {"on_each_member's_sign": {"agree": 2, "disagree": 0}, "on_each_pair's_order": {"agree": 1, "disagree": 0}, "mean_difference": -0.05, "mean_absolute_difference_as_percent_of_the_mean_size": 5.2, "mean_absolute_difference_in_changes_between_members_as_percent_of_their_mean_size": 22.2}, "RPBE against r²SCAN": {"on_each_member's_sign": {"agree": 2, "disagree": 0}, "on_each_pair's_order": {"agree": 1, "disagree": 0}, "mean_difference": 0.1, "mean_absolute_difference_as_percent_of_the_mean_size": 10.4, "mean_absolute_difference_in_changes_between_members_as_percent_of_their_mean_size": 14.8}}}]}